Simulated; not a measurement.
{"reaction": "Pt(CH3)2 + HF → PtH(CH3)2F", "what": "Oxidative addition in the gas: the metal inserts into the F–H bond of HF.", "about": "One reaction of two uncharged molecules in the gas. The first is a precursor for atomic layer or chemical vapour deposition, a fragment of one or the product of its earlier exchanges, and the other a co-reactant, etchant, by-product or radical that it may meet. Such reactions run where doses overlap, and are only analogues of those on a surface. The reaction was listed by rule, so the same pair may react faster in another way, and its molecules may never have been made. Each is taken as a monomer, though some, such as BH3 and many of Al's, dimerise. Formulas show which atoms are joined, and no multiple bonds.", "method": {"program": "PySCF 2.15.1, in Gaussian basis sets with density fitting. Elements beyond Kr have scalar-relativistic core potentials, and lighter ones no relativity.", "search": "The learned potential OrbMol-v2 searched each molecule's shapes, conformers and spins. It sought the path from random guesses with the bonds half made, and by drawing the free molecules together, and followed each saddle down on both sides. Isomers of one complex are taken to interconvert freely.", "structures": "The lowest few forms of each molecule and the lowest path's saddles were relaxed in ωB97X-D3(BJ), in def2-TZVP with def2-SVP on C and H. So were that path's intermediates, and the reactants' complex and the deepest one where the potential binds them by over 34 kJ/mol, in one whole spin. That functional also gave the harmonic vibrations (by finite differences), the dipoles, the Mayer bond orders and the Hirshfeld charges, whose free atoms are spherical, spin-restricted Hartree–Fock ones.", "energies": "Single points on those structures in def2-TZVPD, with no counterpoise correction. ωB97M-V is the main method, and each molecule has the spin that is lowest in it. Open shells are unrestricted, and so is a singlet saddle, pair's complex or molecule with a partly filled d shell, where ωB97X-D3(BJ) finds that lower. Those states were tested for stability only in that functional, from which the others start. The d⁰ molecules of Cr, Ru and Os were tested too, unless a doubt says otherwise, but are taken as open shells only where all four functionals prefer that by 8 kJ/mol or more, since exact exchange favours it. Other singlet molecules are restricted and untested. r²SCAN has no exact exchange, and usually puts barriers too low. Spin–orbit coupling is left out, but for the levels of free O, OH and halogen atoms, which are from separate first-order PBE0 runs in our DFT code.", "CCSD(T)": "On restricted Hartree–Fock orbitals with a frozen core, in def2-TZVPP, plus MP2's change on going to def2-QZVPP. It isn't extrapolated to a complete basis. Transition metals' outer s and p shells, and the d shells of Ga to Br and In to I, are correlated in these valence bases with no counterpoise correction, which overbinds their saddles and complexes (by up to 26 kJ/mol, or 39%, in a few tests in MP2).", "thermal_terms": "Ideal gases at 1 bar, of rigid rotors with unscaled harmonic vibrations, each in one conformer. The entropy of modes under about 100 cm⁻¹ is damped by Grimme's formula. All the methods share these terms.", "rates": "Transition-state theory from the free reactants over each saddle, with Eckart's tunnelling. That is in series with their meeting, as hard spheres 5 Å across, and with the products' parting, by detailed balance with such a meeting (or for a single product, with its falling apart at kT/h). They're forward rates, in the limit of high pressure, with any complex in a steady state. An error of 10 kJ/mol changes one eightfold at 300 °C. The shared entropies' error can be tenfold too, and isn't in the spread."}, "known_errors": ["Against measurements on small molecules, ωB97M-V missed three of our five marks. Its reaction enthalpies are off by 7 kJ/mol on average (8%) in 27 cases with no transition metal, which passed, and by 20 (24%) in 14 with one, which missed. Its 16 rates of abstraction are off threefold on average, which passed. Its 12 other rates are off twentyfold, and their changes between like cases by 106%, which missed. The worst are its only two of transition metals: Ti(NMe2)4 with NH3 is ten million times too slow, for no known reason, and Fe(CO)4 with H2, which changes spin, 20,000 times too fast. Its 20 activation energies are off by 7 kJ/mol (42%), which missed. In that order CCSD(T), which lacks that Ti case, is off by 6%, 16%, elevenfold, eightfold and 21%. Four more cases have no calculated rate. Nearly all the rates are of silanes and germanes, and none is of Mo, W, Ru, Rh or Ir, nor of an exchange between centres, a silylation, an addition to an oxo or a transfer of O.", "In 47 random cases with a rate, most of them small, a separate search from other random starts gave one over ten times higher in 1 (2%), by 300,000 times, and over ten times lower in 2.", "DFT refines only the potential's lowest saddle for a stage, unless that fails. "], "molecules": {"Pt(CH3)2": {"spin": "singlet", "charges_e": ["Pt +0.17"], "dipole_D": 0.38, "symmetry_number": 2}, "HF": {"spin": "singlet", "reacting_bonds": ["F–H 0.93 Å, order 0.97"], "charges_e": ["F -0.22"], "dipole_D": 1.9, "symmetry_number": 1}, "PtH(CH3)2F": {"spin": "singlet", "reacting_bonds": ["Pt–F 1.97 Å, order 0.60", "Pt–H 1.52 Å, order 0.85"], "charges_e": ["Pt +0.47"], "dipole_D": 3.85, "symmetry_number": 1}}, "the_parted_bond_in_the_product": "F–H 3.35 Å, order 0.05", "reaction_enthalpy_at_298_K_kJ_mol": {"ωB97M-V": -23.0, "PBE0-D3(BJ)": -19.4, "r²SCAN-D4": -43.2, "CCSD(T)": -22.8, "range": "23.8 kJ/mol, 88% of their mean size", "signs": "agree"}, "of_which_zero_point_kJ_mol": 8.4, "reaction_entropy_at_298_K_J_mol_K": -128.5, "ωB97M-V_reaction_free_energy_at_1_bar_kJ_mol": {"100 °C": 25.3, "200 °C": 38.6, "300 °C": 52.0, "400 °C": 65.3}, "paths": [{"whole_spin": "singlet", "tries": 192, "path": "The lowest found. A lower one may exist.", "stages": [{"saddle_between": "the reactants' complex and the product, by descents in DFT", "imaginary_mode_cm-1": "969i", "enthalpy_over_the_free_reactants_at_298_K_kJ_mol": {"ωB97M-V": 51.5, "PW6B95-D3(BJ)": 53.0, "PBE0-D3(BJ)": 46.4, "r²SCAN-D4": 19.0, "CCSD(T)": 53.8, "range": "34.8 kJ/mol, 78% of their mean size", "signs": "agree"}, "of_which_zero_point_kJ_mol": 0.4, "entropy_at_298_K_J_mol_K": -133.3, "parting": ["F–H 1.44 Å, order 0.24"], "forming": ["Pt–F 2.12 Å, order 0.40", "Pt–H 1.56 Å, order 0.74"], "charge_on_the_first_reactants_atoms_e": 0.26, "structure_Å": "Pt 0.00 0.00 0.00; C 1.46 -0.72 -1.17; H 2.18 0.03 -1.52; H 1.01 -1.21 -2.06; H 2.01 -1.49 -0.60; C 1.27 1.24 0.90; H 0.67 1.86 1.58; H 1.99 0.62 1.47; H 1.81 1.86 0.17; F -1.70 0.89 0.90; H -0.99 1.16 -0.33"}]}], "rates": {"°C": [100, 200, 300, 400], "log10_rate_constant_cm3_per_molecule_and_s": {"ωB97M-V": [-20.3, -18.7, -17.6, -16.8], "PBE0-D3(BJ)": [-19.6, -18.1, -17.1, -16.4], "r²SCAN-D4": [-15.8, -15.1, -14.6, -14.3], "CCSD(T)": [-20.6, -18.9, -17.8, -17.0], "range": [4.8, 3.8, 3.2, 2.7]}, "ωB97M-V_log10_chance_per_collision": [-11.0, -9.5, -8.4, -7.6], "ωB97M-V_limited_at_300_°C_by": "a saddle", "ωB97M-V_tunnelling_factor_at_the_highest_saddle": [1.9, 1.5, 1.3, 1.2]}, "doubts": ["A single product has to lose its energy in collisions, so at a reactor's low pressure the rate can be far lower, or the product may fall apart in another way.", "Some of these results are doubtful; see the notes after them."], "notes_on_the_results": {"doubts": ["PtH(CH3)2F didn't converge in PW6B95-D3(BJ)."]}, "run_times": ["search over shapes, conformers and spins, with the learned potential OrbMol-v2, 3 runs (2 to 11 atoms): 12 to 47 s each on 4 vCPUs (AMD EPYC, Intel Xeon).", "ωB97X-D3(BJ) relaxations and vibrations, and single points in four functionals, in PySCF, 2 runs (9 to 11 atoms): 113 to 848 s each on 8 vCPUs (AMD EPYC, Intel Xeon).", "ωB97X-D3(BJ) relaxations and vibrations, and single points in four functionals, in PySCF (2 atoms): 10 s on 4 vCPUs (AMD EPYC).", "search for a reaction's path, with the learned potential OrbMol-v2, 2 runs (11 atoms): 124 to 283 s each on 16 vCPUs (AMD EPYC, Intel Xeon).", "ωB97X-D3(BJ) saddle search and vibrations, and single points in four functionals, in PySCF (11 atoms): 783 s on 4 vCPUs (Intel Xeon).", "CCSD(T) in a triple-zeta basis, and MP2 in that and a quadruple-zeta one, in PySCF, 3 runs (9 to 11 atoms): 255 to 877 s each on 8 vCPUs (AMD EPYC, Intel Xeon).", "CCSD(T) in a triple-zeta basis, and MP2 in that and a quadruple-zeta one, in PySCF (2 atoms): 4 s on 4 vCPUs (AMD EPYC)."]}